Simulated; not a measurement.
{"reaction": "SiHCl3 + SiCl2 → SiHCl2SiCl3", "what": "Insertion in the gas: SiCl2 inserts into the Si–Cl bond.", "about": "One reaction of two uncharged molecules in the gas. The first is a precursor for atomic layer or chemical vapour deposition, a fragment of one or the product of its earlier exchanges, and the other a co-reactant, etchant, by-product or radical that it may meet. Such reactions run where doses overlap, and are only analogues of those on a surface. The reaction was listed by rule, so the same pair may react faster in another way, and its molecules may never have been made. Each is taken as a monomer, though some, such as BH3 and many of Al's, dimerise. Formulas show which atoms are joined, and no multiple bonds.", "method": {"program": "PySCF 2.15.1, in Gaussian basis sets with density fitting. Elements beyond Kr have scalar-relativistic core potentials, and lighter ones no relativity.", "search": "The learned potential OrbMol-v2 searched each molecule's shapes, conformers and spins. It sought the path from random guesses with the bonds half made, and by drawing the free molecules together, and followed each saddle down on both sides. Isomers of one complex are taken to interconvert freely.", "structures": "The lowest few forms of each molecule and the lowest path's saddles were relaxed in ωB97X-D3(BJ), in def2-TZVP with def2-SVP on C and H. So were that path's intermediates, and the reactants' complex and the deepest one where the potential binds them by over 34 kJ/mol, in one whole spin. That functional also gave the harmonic vibrations (by finite differences), the dipoles, the Mayer bond orders and the Hirshfeld charges, whose free atoms are spherical, spin-restricted Hartree–Fock ones.", "energies": "Single points on those structures in def2-TZVPD, with no counterpoise correction. ωB97M-V is the main method, and each molecule has the spin that is lowest in it. Open shells are unrestricted, and so is a singlet saddle, pair's complex or molecule with a partly filled d shell, where ωB97X-D3(BJ) finds that lower. Those states were tested for stability only in that functional, from which the others start. The d⁰ molecules of Cr, Ru and Os were tested too, unless a doubt says otherwise, but are taken as open shells only where all four functionals prefer that by 8 kJ/mol or more, since exact exchange favours it. Other singlet molecules are restricted and untested. r²SCAN has no exact exchange, and usually puts barriers too low. Spin–orbit coupling is left out, but for the levels of free O, OH and halogen atoms, which are from separate first-order PBE0 runs in our DFT code.", "CCSD(T)": "On restricted Hartree–Fock orbitals with a frozen core, in def2-TZVPP, plus MP2's change on going to def2-QZVPP. It isn't extrapolated to a complete basis. Transition metals' outer s and p shells, and the d shells of Ga to Br and In to I, are correlated in these valence bases with no counterpoise correction, which overbinds their saddles and complexes (by up to 26 kJ/mol, or 39%, in a few tests in MP2).", "thermal_terms": "Ideal gases at 1 bar, of rigid rotors with unscaled harmonic vibrations, each in one conformer. The entropy of modes under about 100 cm⁻¹ is damped by Grimme's formula. All the methods share these terms.", "rates": "Transition-state theory from the free reactants over each saddle, with Eckart's tunnelling. That is in series with their meeting, as hard spheres 5 Å across, and with the products' parting, by detailed balance with such a meeting (or for a single product, with its falling apart at kT/h). They're forward rates, in the limit of high pressure, with any complex in a steady state. An error of 10 kJ/mol changes one eightfold at 300 °C. The shared entropies' error can be tenfold too, and isn't in the spread."}, "known_errors": ["Against measurements on small molecules, ωB97M-V missed three of our five marks. Its reaction enthalpies are off by 7 kJ/mol on average (8%) in 27 cases with no transition metal, which passed, and by 20 (24%) in 14 with one, which missed. Its 16 rates of abstraction are off threefold on average, which passed. Its 12 other rates are off twentyfold, and their changes between like cases by 106%, which missed. The worst are its only two of transition metals: Ti(NMe2)4 with NH3 is ten million times too slow, for no known reason, and Fe(CO)4 with H2, which changes spin, 20,000 times too fast. Its 20 activation energies are off by 7 kJ/mol (42%), which missed. In that order CCSD(T), which lacks that Ti case, is off by 6%, 16%, elevenfold, eightfold and 21%. Four more cases have no calculated rate. Nearly all the rates are of silanes and germanes, and none is of Mo, W, Ru, Rh or Ir, nor of an exchange between centres, a silylation, an addition to an oxo or a transfer of O.", "In 47 random cases with a rate, most of them small, a separate search from other random starts gave one over ten times higher in 1 (2%), by 300,000 times, and over ten times lower in 2.", "DFT refines only the potential's lowest saddle for a stage, unless that fails. "], "molecules": {"SiHCl3": {"spin": "singlet", "reacting_bonds": ["Si–Cl 2.03 Å, order 1.22"], "charges_e": ["Si +0.35"], "dipole_D": 0.83, "symmetry_number": 3}, "SiCl2": {"spin": "singlet", "dipole_D": 0.89, "symmetry_number": 2}, "SiHCl2SiCl3": {"spin": "singlet", "reacting_bonds": ["Si–Si 2.31 Å, order 0.90", "Si–Cl 2.03 Å, order 1.24"], "charges_e": ["Si +0.25", "Si +0.25"], "dipole_D": 0.9, "symmetry_number": 1}}, "the_parted_bond_in_the_product": "Si–Cl 3.55 Å, order 0.02", "reaction_enthalpy_at_298_K_kJ_mol": {"ωB97M-V": -121.7, "PW6B95-D3(BJ)": -132.5, "PBE0-D3(BJ)": -150.1, "r²SCAN-D4": -148.5, "CCSD(T)": -132.4, "range": "28.4 kJ/mol, 21% of their mean size", "signs": "agree"}, "of_which_zero_point_kJ_mol": 5.1, "reaction_entropy_at_298_K_J_mol_K": -163.3, "ωB97M-V_reaction_free_energy_at_1_bar_kJ_mol": {"100 °C": -59.7, "200 °C": -42.1, "300 °C": -24.5, "400 °C": -6.9}, "paths": [{"whole_spin": "singlet", "tries": 192, "path": "The lowest found. A lower one may exist.", "stages": [{"saddle_between": "the reactants' complex and the product, by descents in DFT", "imaginary_mode_cm-1": "228i", "enthalpy_over_the_free_reactants_at_298_K_kJ_mol": {"ωB97M-V": 52.9, "PW6B95-D3(BJ)": 38.8, "PBE0-D3(BJ)": 28.1, "r²SCAN-D4": 29.2, "CCSD(T)": 56.4, "range": "28.3 kJ/mol, 69% of their mean size", "signs": "agree"}, "of_which_zero_point_kJ_mol": 2.6, "entropy_at_298_K_J_mol_K": -167.8, "parting": ["Si–Cl 2.18 Å, order 0.85"], "forming": ["Si–Si 2.56 Å, order 0.53", "Si–Cl 2.51 Å, order 0.45"], "charge_on_the_first_reactants_atoms_e": -0.03, "structure_Å": "Cl 0.00 0.00 0.00; Si 0.45 0.74 1.86; H 1.70 1.46 1.58; Cl -0.62 2.53 2.50; Cl 1.06 -0.55 3.33; Cl -2.62 0.48 4.53; Si -1.99 0.43 2.59; Cl -3.60 0.99 1.47"}]}], "rates": {"°C": [100, 200, 300, 400], "log10_rate_constant_cm3_per_molecule_and_s": {"ωB97M-V": [-22.7, -21.1, -20.0, -19.2], "PW6B95-D3(BJ)": [-20.7, -19.5, -18.7, -18.1], "PBE0-D3(BJ)": [-19.2, -18.3, -17.7, -17.3], "r²SCAN-D4": [-19.4, -18.4, -17.8, -17.4], "CCSD(T)": [-23.2, -21.5, -20.3, -19.5], "range": [4.0, 3.2, 2.6, 2.2]}, "ωB97M-V_log10_chance_per_collision": [-13.2, -11.6, -10.5, -9.8], "ωB97M-V_limited_at_300_°C_by": "a saddle", "ωB97M-V_tunnelling_factor_at_the_highest_saddle": [1.0, 1.0, 1.0, 1.0]}, "doubts": ["A single product has to lose its energy in collisions, so at a reactor's low pressure the rate can be far lower, or the product may fall apart in another way."], "run_times": ["search over shapes, conformers and spins, with the learned potential OrbMol-v2, 3 runs (3 to 8 atoms): 10 to 17 s each on 4 vCPUs (AMD EPYC).", "ωB97X-D3(BJ) relaxations and vibrations, and single points in four functionals, in PySCF, 2 runs (5 to 8 atoms): 83 to 547 s each on 8 vCPUs (AMD EPYC, Intel Xeon).", "ωB97X-D3(BJ) relaxations and vibrations, and single points in four functionals, in PySCF (3 atoms): 74 s on 4 vCPUs (AMD EPYC).", "search for a reaction's path, with the learned potential OrbMol-v2, 2 runs (8 atoms): 85 to 324 s each on 16 vCPUs (AMD EPYC, Intel Xeon).", "ωB97X-D3(BJ) saddle search and vibrations, and single points in four functionals, in PySCF (8 atoms): 1,090 s on 8 vCPUs (AMD EPYC).", "CCSD(T) in a triple-zeta basis, and MP2 in that and a quadruple-zeta one, in PySCF, 2 runs (8 atoms): 729 to 1,014 s each on 16 vCPUs (AMD EPYC, Intel Xeon).", "CCSD(T) in a triple-zeta basis, and MP2 in that and a quadruple-zeta one, in PySCF, 2 runs (3 to 5 atoms): 32 to 143 s each on 4 vCPUs (AMD EPYC)."]}